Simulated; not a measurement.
{"series": "Ordered monolayers: R–PO(OH)₂ → RPO₃* + H₂; bare Pt(111); 4.28 molecules per nm²", "what_changes": "the tail", "about": "These values are gathered from the members' own records, and the series may have further members that aren't given here. A pair of members is compared in the methods that have both. The methods disagree on it if two put it in opposite orders, each by more than any stated margin, and it's otherwise too close to tell if one is within that margin. Signs are counted likewise. A percentage is null where the mean size is within the margin. Agreement between methods doesn't show that they're right.", "quantities": [{"quantity": "the energy of the equation, per molecule, in eV", "methods_and_checks": ["Plane-wave PAW DFT in VASP 6.6.1, at 0 K with no vibrations. rev-vdW-DF2 relaxed the structures, and r²SCAN+rVV10, optB88-vdW and BEEF-vdW are single points on those. These calculations missed our marks against measured monolayers, as their changes of work function are off by 69 to 87%, mostly too negative, and their energies are unchecked. A second, harder search of 55 random layers found a packing over 0.1 eV lower for 3 of them, by up to 0.3 eV (16%). It moved their changes of work function, which depend strongly on the packing, by about 0.14 eV (12%) on average, and by up to 1.6 eV."], "members": [{"member": "R = butyl", "rev-vdW-DF2": -0.12, "r²SCAN+rVV10": -0.33, "optB88-vdW": -0.29, "BEEF-vdW": 0.47}, {"member": "R = phenyl", "rev-vdW-DF2": -0.21, "r²SCAN+rVV10": -0.44, "optB88-vdW": -0.39, "BEEF-vdW": 0.43}, {"member": "R = octyl", "rev-vdW-DF2": -0.44, "r²SCAN+rVV10": -0.66, "optB88-vdW": -0.75, "BEEF-vdW": 0.23}, {"member": "R = dodecyl", "rev-vdW-DF2": -0.79, "r²SCAN+rVV10": -1.01, "optB88-vdW": -1.24, "BEEF-vdW": -0.02}, {"member": "R = octadecyl", "rev-vdW-DF2": -1.32, "r²SCAN+rVV10": -1.56, "optB88-vdW": -1.99, "BEEF-vdW": -0.44}], "agreement": {"margin": 0.1, "all methods": {"on_each_member's_sign": {"agree": 1, "disagree": 3, "too_close_to_tell": 1}, "on_each_pair's_order": {"agree": 9, "disagree": 0, "too_close_to_tell": 1}}, "r²SCAN+rVV10 against rev-vdW-DF2": {"on_each_member's_sign": {"agree": 5, "disagree": 0}, "on_each_pair's_order": {"agree": 9, "disagree": 0, "too_close_to_tell": 1}, "mean_difference": -0.224, "mean_absolute_difference_as_percent_of_the_mean_size": 38.9, "mean_absolute_difference_in_changes_between_members_as_percent_of_their_mean_size": 2.3}, "optB88-vdW against rev-vdW-DF2": {"on_each_member's_sign": {"agree": 5, "disagree": 0}, "on_each_pair's_order": {"agree": 9, "disagree": 0, "too_close_to_tell": 1}, "mean_difference": -0.356, "mean_absolute_difference_as_percent_of_the_mean_size": 61.8, "mean_absolute_difference_in_changes_between_members_as_percent_of_their_mean_size": 42.6}, "BEEF-vdW against rev-vdW-DF2": {"on_each_member's_sign": {"agree": 1, "disagree": 3, "too_close_to_tell": 1}, "on_each_pair's_order": {"agree": 9, "disagree": 0, "too_close_to_tell": 1}, "mean_difference": 0.71, "mean_absolute_difference_as_percent_of_the_mean_size": 123.3, "mean_absolute_difference_in_changes_between_members_as_percent_of_their_mean_size": 23.8}}}, {"quantity": "the change of work function, in eV", "methods_and_checks": ["Plane-wave PAW DFT in VASP 6.6.1, at 0 K with no vibrations. rev-vdW-DF2 relaxed the structures, and r²SCAN+rVV10, optB88-vdW and BEEF-vdW are single points on those. These calculations missed our marks against measured monolayers, as their changes of work function are off by 69 to 87%, mostly too negative, and their energies are unchecked. A second, harder search of 55 random layers found a packing over 0.1 eV lower for 3 of them, by up to 0.3 eV (16%). It moved their changes of work function, which depend strongly on the packing, by about 0.14 eV (12%) on average, and by up to 1.6 eV."], "members": [{"member": "R = butyl", "rev-vdW-DF2": -1.61, "r²SCAN+rVV10": -1.49, "optB88-vdW": -1.53, "BEEF-vdW": -1.37}, {"member": "R = phenyl", "rev-vdW-DF2": -1.81, "r²SCAN+rVV10": -1.71, "optB88-vdW": -1.75, "BEEF-vdW": -1.59}, {"member": "R = octyl", "rev-vdW-DF2": -1.58, "r²SCAN+rVV10": -1.46, "optB88-vdW": -1.51, "BEEF-vdW": -1.35}, {"member": "R = dodecyl", "rev-vdW-DF2": -1.56, "r²SCAN+rVV10": -1.45, "optB88-vdW": -1.5, "BEEF-vdW": -1.33}, {"member": "R = octadecyl", "rev-vdW-DF2": -1.56, "r²SCAN+rVV10": -1.44, "optB88-vdW": -1.47, "BEEF-vdW": -1.32}], "agreement": {"margin": 0.3, "all methods": {"on_each_member's_sign": {"agree": 5, "disagree": 0}, "on_each_pair's_order": {"agree": 0, "disagree": 0, "too_close_to_tell": 10}}, "r²SCAN+rVV10 against rev-vdW-DF2": {"on_each_member's_sign": {"agree": 5, "disagree": 0}, "on_each_pair's_order": {"agree": 0, "disagree": 0, "too_close_to_tell": 10}, "mean_difference": 0.114, "mean_absolute_difference_as_percent_of_the_mean_size": 7.0, "mean_absolute_difference_in_changes_between_members_as_percent_of_their_mean_size": null}, "optB88-vdW against rev-vdW-DF2": {"on_each_member's_sign": {"agree": 5, "disagree": 0}, "on_each_pair's_order": {"agree": 0, "disagree": 0, "too_close_to_tell": 10}, "mean_difference": 0.072, "mean_absolute_difference_as_percent_of_the_mean_size": 4.4, "mean_absolute_difference_in_changes_between_members_as_percent_of_their_mean_size": null}, "BEEF-vdW against rev-vdW-DF2": {"on_each_member's_sign": {"agree": 5, "disagree": 0}, "on_each_pair's_order": {"agree": 0, "disagree": 0, "too_close_to_tell": 10}, "mean_difference": 0.232, "mean_absolute_difference_as_percent_of_the_mean_size": 14.3, "mean_absolute_difference_in_changes_between_members_as_percent_of_their_mean_size": null}}}]}